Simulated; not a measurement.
{"material": "R-3m Pt₂Te₃(0001) on I-42d AgInS₂(101)", "family": "metals on semiconductors and insulators", "design": {"substrate": "AgInS2", "film": "Pt2Te3", "fit": 1}, "method": "One abrupt interface between two stoichiometric slabs in vacuum, at 0 K, with the film strained to the substrate. Indices are on the axes of each space group's standard setting. Each crystal was relaxed beforehand in r²SCAN+rVV10 in VASP. The learned potential PET-MAD ranked its faces and endings, and with D3 chose the arrangement, and but for magnetic metals and some other magnets set the film's thinning and inner displacements and each slab's far face, which DFT holds as they are. r²SCAN+rVV10 in our DFT code (PAW, 480 eV, dipole correction) relaxed up to 6 Å on each side of the interface, and the same atoms of each slab alone, for up to three pairs of endings. The values are those of the pair with the highest work of separation less the cost of its two cuts, which is the potential's less what the bare slabs gain in DFT. Band edges are those of the unstrained bulk crystals in HSE06, plus any spin–orbit shift from r²SCAN in VASP, lined up by the atoms' potentials in each slab's middle, and followed to the interface along any field there.", "check_against_measurements": {"summary": "The barriers were compared with published measurements on 249 pairs, whatever face was measured and with a pair's two barriers related by its measured gap, and were 0.45 eV off for electrons and 0.53 for holes (root mean square), with the largest misses on wide gaps. Their differences between two substrates under one metal beat predicting none, though for electrons only narrowly without the gaps of over 5 eV, but those between two metals on one substrate didn't: they were 0.44 eV off against 0.38, though 70% of those measured at 0.2 eV or more had the right sign. The works were compared with those of 62 pairs, mostly from liquid drops on ceramics or glass and then raised by 28% (the median by which the solid metals' calculated surface energies exceed their liquids' measured surface tensions), and were 0.76 J/m² too high on average, most of all on nitrides, SiC and diamond, and their differences were worse than predicting none (1.04 against 0.54 J/m²). The dipole is unchecked. Where two metals' barriers were calculated to differ by 0.65 eV or more, the measured difference was typically a third of that, so a ranking of metals is the calculation's, and may not hold in real contacts. The 25 electron barriers that were calculated at 0.6 eV or less, with 1.5 eV or more for holes, were 0.5 eV too low on average. About a fifth of the library was added after this comparison: most of its magnets, ordered alloys and semimetals, every crystal of over 24 atoms, and those with Pr, Nd or a noble gas. Eleven electron barriers with those metals, seven of them Cr's, were then 0.77 eV off, or 0.43 without Cr on BN, which was 2.2 eV too low. Three more were stopped unfinished.", "properties": {"electron barrier": {"bar": "missed, with an error in a change of substrate of 0.63 eV, against a bar of 0.40 and 1.31 for predicting no change", "least_change_taken_as_resolved": "0.65 eV"}, "hole barrier": {"bar": "missed, with an error in a change of substrate of 0.80 eV, against a bar of 0.40 and 1.71 for predicting no change", "least_change_taken_as_resolved": "0.8 eV"}}, "failed": {"a barrier's change between two metals on one substrate": "an error of 0.44 eV, against a bar of 0.40 and 0.38 for predicting no change", "work of separation": "an error in a change of 1.04 J/m², against a bar of 0.45 and 0.54 for predicting no change"}}, "known_limit": "Against measurements of liquid metals on crystals with a gap, this method's works of separation did worse than predicting no change. They are those of ideal, clean faces, and can be many times the measured ones, above all on diamond, SiC and nitrides. Our DFT code often warns that a k-mesh, which is shifted off Γ, lacks the crystal's symmetry. For 107 bulk crystals with that warning, the HSE06 gaps were within 0.1 eV of VASP's. Its effect on the slabs is untested.", "warnings": ["Nothing tests how far the two crystals would react in time, or whether this interface could be grown. Other faces, endings or oxygen contents can give very different values."], "caution": "Some of these results are doubtful; see the notes after them.", "substrate": {"formula": "AgInS2", "space_group": "I-42d", "lattice_lengths_A": [5.877, 5.877, 11.228], "face": "(101)", "cells_in_the_ending": 1, "outer_planes_before_relaxing": "Ag, S at 0.7 Å, Ag at 1.3 Å, S at 2.0 Å", "on_the_relaxed_bare_face": "each element's outermost atom lies at a depth of 0.0 Å for S, 0.6 Å for Ag and 2.1 Å for In", "hse06_gap_eV": 1.45, "r2scan_rvv10_gap_without_spin_orbit_coupling_eV": 0.78, "spin_orbit_coupling_included": true, "bare_ionisation_energy_eV": 6.26, "bare_electron_affinity_eV": 4.8}, "film": {"formula": "Pt2Te3", "space_group": "R-3m", "lattice_lengths_A": [4.014, 4.014, 51.778], "face": "(0001)", "cells_in_the_ending": 1, "outer_planes_before_relaxing": "Te, Pt at 1.4 Å, Te at 2.7 Å", "on_the_relaxed_bare_face": "each element's outermost atom lies at a depth of 0.0 Å for Te and 1.4 Å for Pt", "note": "The lattice lengths are the unstrained crystal's, and the bare levels the strained film's.", "bare_work_function_eV": 4.69}, "fit": "8 cells of Pt₂Te₃(0001) on 3 of AgInS₂(101), with [10-10] along [11-1], in 111.7 Å² and 200 atoms; the film is strained by +1.5% and −1.4% in the plane and +0.3% along its normal", "values": {"electron_barrier_eV": 0.29, "hole_barrier_eV": 1.17, "work_of_separation_J_per_m2": 0.34, "shortest_distance_across_A": 2.88, "interface_dipole_eV": -0.39}, "standard_errors": {"electron_barrier_eV": 0.2, "hole_barrier_eV": 0.2, "interface_dipole_eV": 0.2}, "definitions": {"electron_barrier_eV": "The substrate's conduction edge less the Fermi level.", "hole_barrier_eV": "The Fermi level less the substrate's valence edge.", "work_of_separation_J_per_m2": "The energy to part the interface into two relaxed slabs, with the film still strained.", "shortest_distance_across_A": "The shortest distance between an atom of the substrate and one of the film.", "interface_dipole_eV": "How far joining raises the film's levels against the substrate's, from where a common vacuum level puts them.", "standard_errors": "Rough allowances for tied endings, a field in a slab, charge in r²SCAN's bands or a semimetal's gap on the k-mesh. They aren't statistical, and leave out the method's own error."}, "search": ["the learned potential PET-MAD, with D3's dispersion, relaxed 32 placings of 2 pairs of endings, and has a work of separation of 0.36 J/m² for this one", "AgInS₂ ends, before relaxing and in one cell of its face, in Ag, S at 0.7 Å, Ag at 1.3 Å, S at 2.0 Å", "Pt₂Te₃ ends, before relaxing and in one cell of its face, in Te, Pt at 1.4 Å, Te at 2.7 Å"], "other_endings": ["in the same DFT with AgInS₂ ending in S, In at 0.6 Å, S at 1.2 Å, In at 1.9 Å, which ranks 0.02 J/m² behind: electron barrier 0.51 eV, hole barrier 0.95 eV, dipole −0.78 eV and work of separation 0.32 J/m², with a bare ionisation energy of 6.42 eV for AgInS₂ and Te–In nearest across (its joined cell's furthest atom, of In, moved 1.06 Å)"], "bonding": "shortest distance across 2.88 Å (Te–Ag, the film's atom first); contacts within 1.17 times their covalent radii and 0.7 Å of both atoms' shortest: Te–Ag 2.7 per nm² at 2.88–3.02 Å", "structure": {"cell_A": [[-2.938, 6.336, 0.0], [-14.692, -6.336, 0.0], [0.0, 0.0, 56.0]], "symbols": "S In S In S Ag S Ag S In S In S Ag S Ag S In S In S Ag S Ag S In S In S Ag S Ag S In S In S Ag S Ag S In S In S Ag S Ag S In S In S Ag S Ag S In S In S Ag S Ag S In S In S Ag S Ag S In S In S Ag S Ag S In S In S Ag S Ag S In S In S Ag S Ag S In S In S Ag S Ag S In S In S Ag S Ag S In S In S Ag S Ag Te Pt Te Te Pt Pt Te Te Pt Te Te Pt Te Te Pt Pt Te Te Pt Te Te Pt Te Te Pt Pt Te Te Pt Te Te Pt Te Te Pt Pt Te Te Pt Te Te Pt Te Te Pt Pt Te Te Pt Te Te Pt Te Te Pt Pt Te Te Pt Te Te Pt Te Te Pt Pt Te Te Pt Te Te Pt Te Te Pt Pt Te Te Pt Te", "substrate_atoms": 120, "positions_from_the_learned_potential_A": [[-4.53, 4.84, 6.96], [-8.44, 0.31, 8.17], [-7.34, 2.44, 7.87], [-5.87, -2.1, 8.68], [-4.57, -0.1, 9.48], [-6.08, 1.95, 9.99], [-4.31, 3.68, 10.7], [-2.92, -0.75, 11.32], [-7.35, 1.24, 12.07], [-8.82, 3.13, 12.67], [-4.47, -1.28, 13.32], [-5.88, 0.65, 13.97], [-10.28, 2.54, 14.57], [-5.88, 4.5, 15.27], [-7.29, 0.09, 15.92], [-8.82, 2.01, 16.57], [-7.35, 3.96, 17.28], [-5.88, -0.48, 17.87], [-10.34, 1.45, 18.52], [-5.88, 3.37, 19.17], [-4.41, 5.27, 19.77], [-8.82, 0.89, 20.48], [-7.29, 2.81, 21.13], [-5.88, -1.6, 21.78], [-10.28, 0.35, 22.48], [-5.88, 2.25, 23.08], [-4.47, 4.17, 23.73], [-2.94, -0.24, 24.38], [-7.35, 1.66, 24.98], [-8.82, 3.61, 25.68], [-4.35, -0.8, 26.33], [-5.8, 1.18, 26.94], [-10.3, 3.14, 27.68], [-5.9, 4.99, 28.3], [-7.45, 0.66, 28.84], [-8.89, 2.55, 29.61], [-4.47, -1.87, 30.23], [-11.51, 0.46, 30.42], [-9.92, 1.82, 31.67], [-5.92, 3.2, 31.67], [-13.35, -1.5, 6.96], [-2.56, 0.31, 8.17], [-1.46, 2.44, 7.87], [-2.93, 4.23, 8.68], [-16.32, -0.1, 9.48], [-14.89, -4.38, 9.99], [-13.13, -2.66, 10.7], [-14.67, -0.75, 11.32], [-1.47, 1.24, 12.07], [-2.94, 3.13, 12.67], [-16.22, -1.28, 13.32], [-14.69, -5.69, 13.97], [-4.41, 2.54, 14.57], [-14.69, -1.84, 15.27], [-1.41, 0.09, 15.92], [-2.94, 2.01, 16.57], [-16.16, -2.37, 17.28], [-2.94, 5.86, 17.87], [-4.47, 1.45, 18.52], [-14.69, -2.96, 19.17], [-13.22, -1.07, 19.77], [-2.94, 0.89, 20.48], [-1.41, 2.81, 21.13], [-2.94, 4.74, 21.78], [-4.41, 0.35, 22.48], [-14.69, -4.09, 23.08], [-13.28, -2.16, 23.73], [-14.69, -0.24, 24.38], [-1.47, 1.66, 24.98], [-2.94, 3.61, 25.68], [-16.1, -0.8, 26.33], [-14.69, -5.23, 26.97], [-4.38, 3.13, 27.74], [-14.74, -1.37, 28.3], [-1.58, 0.62, 28.91], [-2.98, 2.53, 29.7], [-16.24, -1.82, 30.25], [-5.64, 0.46, 30.45], [-3.99, 1.71, 31.75], [-14.48, -2.8, 31.6], [-7.47, -1.5, 6.96], [-14.32, 0.31, 8.17], [-10.28, -3.89, 7.87], [-11.74, -2.1, 8.68], [-10.44, -0.1, 9.48], [-11.96, 1.95, 9.99], [-7.25, -2.66, 10.7], [-8.8, -0.75, 11.32], [-13.22, 1.24, 12.07], [-11.75, -3.2, 12.67], [-10.34, -1.28, 13.32], [-11.75, 0.65, 13.97], [-13.22, -3.79, 14.57], [-8.82, -1.84, 15.27], [-13.16, 0.09, 15.92], [-11.75, -4.33, 16.57], [-10.28, -2.37, 17.28], [-11.75, -0.48, 17.87], [-13.28, -4.89, 18.52], [-8.82, -2.96, 19.17], [-7.35, -1.07, 19.77], [-14.69, 0.89, 20.48], [-10.22, -3.53, 21.13], [-11.75, -1.6, 21.78], [-16.16, 0.35, 22.48], [-11.75, 2.25, 23.08], [-7.41, -2.16, 23.73], [-8.82, -0.24, 24.38], [-13.22, 1.66, 24.98], [-11.75, -2.73, 25.68], [-10.22, -0.8, 26.33], [-11.69, 1.16, 26.94], [-13.26, -3.23, 27.65], [-8.83, -1.32, 28.3], [-13.33, 0.6, 28.82], [-11.77, -3.79, 29.54], [-10.33, -1.86, 30.19], [-14.4, -5.75, 30.47], [-12.72, -4.46, 31.66], [-9.06, -3.25, 31.78], [-14.03, -5.33, 49.04], [-3.64, 5.48, 47.64], [-16.02, -1.13, 46.27], [-14.08, -5.37, 43.57], [-3.69, 5.44, 42.36], [-1.75, 1.21, 40.89], [-14.13, -5.41, 39.69], [-3.77, 5.38, 37.0], [-16.14, -1.22, 35.69], [-14.23, -5.5, 34.29], [-3.01, -0.58, 49.04], [-7.32, 3.9, 47.64], [-5.0, 3.62, 46.27], [-3.06, -0.62, 43.57], [-7.37, 3.86, 42.36], [-5.42, -0.38, 40.89], [-3.11, -0.66, 39.69], [-7.44, 3.83, 36.98], [-5.12, 3.54, 35.62], [-3.17, -0.72, 34.2], [-2.65, 3.38, 49.04], [-4.01, 1.52, 47.64], [-1.7, 1.24, 46.27], [-2.69, 3.34, 43.57], [-4.06, 1.48, 42.36], [-5.05, 3.58, 40.89], [-2.75, 3.3, 39.69], [-4.14, 1.45, 37.01], [-1.82, 1.15, 35.64], [-2.77, 3.29, 34.26], [-6.69, -2.16, 49.04], [-10.99, 2.31, 47.64], [-8.68, 2.04, 46.27], [-6.74, -2.2, 43.57], [-11.04, 2.27, 42.36], [-9.09, -1.96, 40.89], [-6.79, -2.24, 39.69], [-11.09, 2.19, 37.03], [-8.8, 1.95, 35.63], [-6.85, -2.27, 34.25], [-6.32, 1.8, 49.04], [-7.68, -0.06, 47.64], [-5.37, -0.34, 46.27], [-6.37, 1.76, 43.57], [-7.73, -0.1, 42.36], [-8.73, 2.0, 40.89], [-6.42, 1.72, 39.69], [-7.78, -0.14, 37.01], [-5.49, -0.41, 35.61], [-6.54, 1.7, 34.23], [-10.36, -3.75, 49.04], [-14.66, 0.73, 47.64], [-12.35, 0.45, 46.27], [-10.41, -3.78, 43.57], [-14.71, 0.69, 42.36], [-12.77, -3.55, 40.89], [-10.46, -3.83, 39.69], [-14.76, 0.68, 37.02], [-12.45, 0.35, 35.62], [-10.47, -3.86, 34.25], [-9.99, 0.22, 49.04], [-11.36, -1.65, 47.64], [-9.05, -1.92, 46.27], [-10.04, 0.18, 43.57], [-11.41, -1.69, 42.36], [-12.4, 0.41, 40.89], [-10.09, 0.13, 39.69], [-11.48, -1.74, 37.0], [-9.14, -2.03, 35.69], [-10.13, 0.02, 34.28], [-13.67, -1.37, 49.04], [-15.03, -3.23, 47.64], [-12.72, -3.51, 46.27], [-13.71, -1.41, 43.57], [-15.08, -3.27, 42.36], [-16.07, -1.17, 40.89], [-13.76, -1.45, 39.69], [-15.13, -3.34, 37.01], [-12.84, -3.6, 35.61], [-13.87, -1.53, 34.21]], "relaxed_positions_A": [[-4.53, 4.84, 6.96], [-8.44, 0.31, 8.17], [-7.34, 2.44, 7.87], [-5.87, -2.1, 8.68], [-4.57, -0.1, 9.48], [-6.08, 1.95, 9.99], [-4.31, 3.68, 10.7], [-2.92, -0.75, 11.32], [-7.35, 1.24, 12.07], [-8.82, 3.13, 12.67], [-4.47, -1.28, 13.32], [-5.88, 0.65, 13.97], [-10.28, 2.54, 14.57], [-5.88, 4.5, 15.27], [-7.29, 0.09, 15.92], [-8.82, 2.01, 16.57], [-7.35, 3.96, 17.28], [-5.88, -0.48, 17.87], [-10.34, 1.45, 18.52], [-5.88, 3.37, 19.17], [-4.41, 5.27, 19.77], [-8.82, 0.89, 20.48], [-7.29, 2.81, 21.13], [-5.88, -1.6, 21.78], [-10.28, 0.35, 22.48], [-5.88, 2.25, 23.08], [-4.47, 4.17, 23.73], [-2.94, -0.24, 24.38], [-7.35, 1.66, 24.98], [-8.82, 3.61, 25.68], [-4.35, -0.8, 26.33], [-5.79, 1.19, 26.95], [-10.29, 3.13, 27.67], [-5.9, 4.97, 28.31], [-7.45, 0.65, 28.83], [-8.89, 2.54, 29.61], [-4.48, -1.87, 30.21], [-11.55, 0.44, 30.43], [-9.95, 1.8, 31.65], [-5.96, 3.18, 31.68], [-13.35, -1.5, 6.96], [-2.56, 0.31, 8.17], [-1.46, 2.44, 7.87], [-2.93, 4.23, 8.68], [-16.32, -0.1, 9.48], [-14.89, -4.38, 9.99], [-13.13, -2.66, 10.7], [-14.67, -0.75, 11.32], [-1.47, 1.24, 12.07], [-2.94, 3.13, 12.67], [-16.22, -1.28, 13.32], [-14.69, -5.69, 13.97], [-4.41, 2.54, 14.57], [-14.69, -1.84, 15.27], [-1.41, 0.09, 15.92], [-2.94, 2.01, 16.57], [-16.16, -2.37, 17.28], [-2.94, 5.86, 17.87], [-4.47, 1.45, 18.52], [-14.69, -2.96, 19.17], [-13.22, -1.07, 19.77], [-2.94, 0.89, 20.48], [-1.41, 2.81, 21.13], [-2.94, 4.74, 21.78], [-4.41, 0.35, 22.48], [-14.69, -4.09, 23.08], [-13.28, -2.16, 23.73], [-14.69, -0.24, 24.38], [-1.47, 1.66, 24.98], [-2.94, 3.61, 25.68], [-16.1, -0.8, 26.33], [-14.68, -5.22, 26.98], [-4.36, 3.13, 27.74], [-14.74, -1.38, 28.31], [-1.58, 0.61, 28.89], [-2.96, 2.52, 29.72], [-16.22, -1.83, 30.25], [-5.68, 0.45, 30.46], [-4.02, 1.7, 31.74], [-14.49, -2.83, 31.66], [-7.47, -1.5, 6.96], [-14.32, 0.31, 8.17], [-10.28, -3.89, 7.87], [-11.74, -2.1, 8.68], [-10.44, -0.1, 9.48], [-11.96, 1.95, 9.99], [-7.25, -2.66, 10.7], [-8.8, -0.75, 11.32], [-13.22, 1.24, 12.07], [-11.75, -3.2, 12.67], [-10.34, -1.28, 13.32], [-11.75, 0.65, 13.97], [-13.22, -3.79, 14.57], [-8.82, -1.84, 15.27], [-13.16, 0.09, 15.92], [-11.75, -4.33, 16.57], [-10.28, -2.37, 17.28], [-11.75, -0.48, 17.87], [-13.28, -4.89, 18.52], [-8.82, -2.96, 19.17], [-7.35, -1.07, 19.77], [-14.69, 0.89, 20.48], [-10.22, -3.53, 21.13], [-11.75, -1.6, 21.78], [-16.16, 0.35, 22.48], [-11.75, 2.25, 23.08], [-7.41, -2.16, 23.73], [-8.82, -0.24, 24.38], [-13.22, 1.66, 24.98], [-11.75, -2.73, 25.68], [-10.22, -0.8, 26.33], [-11.69, 1.16, 26.95], [-13.25, -3.23, 27.65], [-8.82, -1.33, 28.3], [-13.33, 0.59, 28.8], [-11.76, -3.8, 29.54], [-10.33, -1.86, 30.18], [-14.46, -5.77, 30.48], [-12.73, -4.51, 31.63], [-9.1, -3.27, 31.8], [-14.05, -5.29, 49.03], [-3.66, 5.52, 47.64], [-16.04, -1.1, 46.26], [-14.1, -5.33, 43.57], [-3.71, 5.48, 42.36], [-1.77, 1.24, 40.89], [-14.15, -5.37, 39.69], [-3.76, 5.39, 37.03], [-16.13, -1.22, 35.71], [-14.22, -5.49, 34.32], [-3.03, -0.54, 49.03], [-7.33, 3.93, 47.64], [-5.02, 3.65, 46.26], [-3.08, -0.58, 43.57], [-7.38, 3.89, 42.36], [-5.44, -0.34, 40.89], [-3.13, -0.62, 39.69], [-7.43, 3.83, 37.0], [-5.11, 3.54, 35.64], [-3.15, -0.72, 34.23], [-2.67, 3.42, 49.03], [-4.03, 1.56, 47.64], [-1.72, 1.28, 46.26], [-2.71, 3.38, 43.57], [-4.08, 1.52, 42.36], [-5.07, 3.62, 40.89], [-2.76, 3.34, 39.69], [-4.13, 1.44, 37.02], [-1.81, 1.16, 35.67], [-2.76, 3.3, 34.29], [-6.71, -2.13, 49.03], [-11.01, 2.35, 47.64], [-8.7, 2.07, 46.26], [-6.75, -2.16, 43.57], [-11.06, 2.31, 42.36], [-9.11, -1.93, 40.89], [-6.8, -2.21, 39.69], [-11.09, 2.2, 37.05], [-8.8, 1.95, 35.66], [-6.85, -2.27, 34.28], [-6.34, 1.83, 49.03], [-7.7, -0.03, 47.64], [-5.39, -0.31, 46.26], [-6.39, 1.8, 43.57], [-7.75, -0.07, 42.36], [-8.74, 2.03, 40.89], [-6.44, 1.75, 39.69], [-7.77, -0.14, 37.03], [-5.48, -0.41, 35.63], [-6.52, 1.7, 34.26], [-10.38, -3.71, 49.03], [-14.68, 0.76, 47.64], [-12.37, 0.49, 46.26], [-10.43, -3.75, 43.57], [-14.73, 0.72, 42.36], [-12.78, -3.51, 40.89], [-10.48, -3.79, 39.69], [-14.76, 0.67, 37.03], [-12.45, 0.36, 35.64], [-10.46, -3.85, 34.27], [-10.01, 0.25, 49.03], [-11.38, -1.61, 47.64], [-9.06, -1.89, 46.26], [-10.06, 0.21, 43.57], [-11.42, -1.65, 42.36], [-12.42, 0.45, 40.89], [-10.11, 0.17, 39.69], [-11.48, -1.73, 37.02], [-9.14, -2.02, 35.72], [-10.13, 0.03, 34.31], [-13.68, -1.33, 49.03], [-15.05, -3.2, 47.64], [-12.74, -3.47, 46.26], [-13.73, -1.37, 43.57], [-15.1, -3.24, 42.36], [-16.09, -1.13, 40.89], [-13.78, -1.41, 39.69], [-15.13, -3.33, 37.03], [-12.84, -3.59, 35.63], [-13.86, -1.51, 34.25]], "largest_force_eV_per_A": 0.033}, "notes_on_the_results": {"warnings": ["The Fermi level has reached r²SCAN's own conduction band, whose carriers hold it back, so the barriers are less sure. The edges are read just behind the relaxed atoms."]}, "run_times": ["structure search with the learned potential PET-MAD and D3 (200 atoms): 384 s on 16 vCPUs (AMD EPYC).", "r²SCAN+rVV10 potentials and edges of a bulk crystal in our DFT code (8 atoms): 7 s on 16 vCPUs (AMD EPYC).", "HSE06 band edges of a bulk crystal in our DFT code (8 atoms): 20 s on 16 vCPUs (AMD EPYC).", "r²SCAN+rVV10 relaxation of a slab in our DFT code, 5 runs (80 to 200 atoms): 96 to 1,207 s each on 16 vCPUs (Intel Xeon).", "r²SCAN+rVV10 single point of a slab in our DFT code, 2 runs (200 atoms): 334 to 352 s each on 60 vCPUs (AMD EPYC, Intel Xeon).", "r²SCAN+rVV10 single point of a slab in our DFT code, 3 runs (80 to 120 atoms): 156 to 351 s each on 16 vCPUs (AMD EPYC, Intel Xeon)."]}